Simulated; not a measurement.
{"formula": "Y6ZnTe2", "space_group": "Pnma", "property": "Bader charges", "method": {"name": "r²SCAN+rVV10, with Bader's analysis of the density", "program": "our DFT code", "known_error": "In our tests on over 100 crystals, our DFT code's and VASP's mean charges of an element differed by 0.01 e in the median, and by about 0.3 e at most, in perchlorates, where our DFT code's match a calculation with all the electrons."}, "notes": ["Sites are numbered by element in the order of the structure's list, and are given only where an element's atoms differ by 0.05 e or more.", "A Bader charge is not an oxidation state: in a salt it's usually smaller, and in an alloy it also counts how the atoms share the space.", "Our own script averages the atoms' charges, and gives any maximum of the density on a bond between two like atoms of a non-metal or metalloid to those atoms.", "Electrons between the atoms, as in an electride, count as an atom's unless the density has a maximum there.", "The values leave out spin–orbit coupling."], "caution": "The crystal's structure or ground state is in some doubt; see the notes after the results.", "structure": {"cell": {"a": 21.583, "b": 4.092, "c": 11.593}, "sites": [["Y", "4c", 0.0046, 0.25, 0.1136], ["Y", "4c", 0.1114, 0.25, 0.8144], ["Y", "4c", 0.1575, 0.25, 0.5284], ["Y", "4c", 0.265, 0.25, 0.2465], ["Y", "4c", 0.3572, 0.25, 0.5663], ["Y", "4c", 0.4744, 0.25, 0.8781], ["Zn", "4c", 0.4235, 0.25, 0.1364], ["Te", "4c", 0.123, 0.25, 0.2695], ["Te", "4c", 0.2378, 0.25, 0.9611]], "relaxed_in": "r²SCAN+rVV10", "starting_structure": "a guess, made by putting other elements into another crystal's structure, and relaxing or resizing it with learned potentials"}, "values": {"mean_charges_e": {"Y": 0.95, "Zn": -2.36, "Te": -1.68}, "charges_of_unlike_sites_e": {"Y1": 0.38, "Y2": 0.54, "Y3": 1.39, "Y4": 1.17, "Y5": 0.83, "Y6": 1.4}, "mean_basin_volumes_Å3": {"Y": 23.5, "Zn": 35.7, "Te": 39.7}}, "ground_state": {"method": "r²SCAN+rVV10", "program": "our DFT code", "energy_above_hull_meV_per_atom": 0, "magnetic_order": "ferrimagnetic", "kind_of_order_is_decided_in_this_method": false}, "notes_on_the_results": {"notes": ["The remaining notes are on the crystal's structure and ground state.", "Learned potentials relaxed some other structures of this formula and put them higher, and DFT didn't calculate them, so one may still be lower.", "The magnetic order is undecided, since the lowest states are too close to rank with confidence. DFT often gives a metal weak moments that the real one lacks, so this one's may not be real."]}, "run_times": {"this_property": ["Our DFT code, r²SCAN+rVV10 single point with Bader charges, 2 runs (36 atoms, 96 k-points, spin-polarised): 8.2 to 15 min each on 16 vCPUs (Intel Xeon)."]}}